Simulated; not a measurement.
{"series": "Adsorption of the compounds SiX4 on a free monolayer of MoS₂, with one top S in 16 missing", "what_changes": "the ligands", "about": "These values are gathered from the members' own records, and the series may have further members that aren't given here. A pair of members is compared in the methods that have both. The methods disagree on it if two put it in opposite orders, each by more than any stated margin, and it's otherwise too close to tell if one is within that margin. Signs are counted likewise. A percentage is null where the mean size is within the margin. Agreement between methods doesn't show that they're right.", "quantities": [{"quantity": "adsorption energy, in eV", "methods_and_checks": ["Plane-wave PAW DFT, with one adsorbate in a periodic slab's cell. A learned potential proposed the poses, r²SCAN+rVV10 relaxed the best, and the other functionals took its lowest structure, which they relaxed again on metals and left as it was elsewhere, so another form may be lower in them. Each value is for the lowest structure found in which the adsorbate stays whole, counted from the clean slab and the free adsorbate, and is negative for binding. A member that reacted in every start, or in effect in its lowest structure, is missing. Reactions weren't searched for and no barrier was calculated, so a member with no remark on a lower product may be only metastable too. Members can also differ in their cell, as each one's coverage shows, and unlike surfaces in their slab's thickness and in how fully they're ended."], "members": [{"member": "SiH4", "note": "0.7 per nm²; no bond to the surface; its class is unchecked against measurements", "r²SCAN+rVV10": -0.18, "rev-vdW-DF2": -0.19, "RPBE-D3": -0.21, "HSE06-D3": -0.3, "ωB97M-V": -0.23}, {"member": "SiF4", "note": "0.7 per nm²; no bond to the surface; its class is unchecked against measurements", "r²SCAN+rVV10": -0.27, "rev-vdW-DF2": -0.21, "RPBE-D3": -0.25, "HSE06-D3": -0.34, "ωB97M-V": -0.28}, {"member": "SiCl4", "note": "0.7 per nm²; no bond to the surface; its class is unchecked against measurements", "r²SCAN+rVV10": -0.43, "rev-vdW-DF2": -0.41, "RPBE-D3": -0.48, "HSE06-D3": -0.68, "ωB97M-V": -0.54}, {"member": "SiMe4", "note": "0.7 per nm²; no bond to the surface; its class is unchecked against measurements", "r²SCAN+rVV10": -0.4, "rev-vdW-DF2": -0.4, "RPBE-D3": -0.49, "HSE06-D3": -0.61, "ωB97M-V": -0.51}, {"member": "Si(OEt)4", "note": "0.7 per nm²; no bond to the surface; its class is unchecked against measurements", "r²SCAN+rVV10": -0.77, "rev-vdW-DF2": -0.74, "RPBE-D3": -0.84, "HSE06-D3": -1.06, "ωB97M-V": -0.94}], "agreement": {"margin": 0.05, "all methods": {"on_each_member's_sign": {"agree": 5, "disagree": 0}, "on_each_pair's_order": {"agree": 8, "disagree": 0, "too_close_to_tell": 2}}, "rev-vdW-DF2 against r²SCAN+rVV10": {"on_each_member's_sign": {"agree": 5, "disagree": 0}, "on_each_pair's_order": {"agree": 8, "disagree": 0, "too_close_to_tell": 2}, "mean_difference": 0.02, "mean_absolute_difference_as_percent_of_the_mean_size": 5.9, "mean_absolute_difference_in_changes_between_members_as_percent_of_their_mean_size": 12.7}, "RPBE-D3 against r²SCAN+rVV10": {"on_each_member's_sign": {"agree": 5, "disagree": 0}, "on_each_pair's_order": {"agree": 8, "disagree": 0, "too_close_to_tell": 2}, "mean_difference": -0.044, "mean_absolute_difference_as_percent_of_the_mean_size": 12.7, "mean_absolute_difference_in_changes_between_members_as_percent_of_their_mean_size": 19.4}, "HSE06-D3 against r²SCAN+rVV10": {"on_each_member's_sign": {"agree": 5, "disagree": 0}, "on_each_pair's_order": {"agree": 8, "disagree": 0, "too_close_to_tell": 2}, "mean_difference": -0.188, "mean_absolute_difference_as_percent_of_the_mean_size": 45.9, "mean_absolute_difference_in_changes_between_members_as_percent_of_their_mean_size": 42.5}, "ωB97M-V against r²SCAN+rVV10": {"on_each_member's_sign": {"agree": 5, "disagree": 0}, "on_each_pair's_order": {"agree": 8, "disagree": 0, "too_close_to_tell": 2}, "mean_difference": -0.09, "mean_absolute_difference_as_percent_of_the_mean_size": 22.0, "mean_absolute_difference_in_changes_between_members_as_percent_of_their_mean_size": 28.4}}}]}